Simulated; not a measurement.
{"material": "Fm-3m TiN(100) on I-42d ZnGeP₂(110)", "family": "metals on semiconductors and insulators", "design": {"substrate": "ZnGeP2", "film": "TiN", "fit": 1}, "method": "One abrupt interface between two stoichiometric slabs in vacuum, at 0 K, with the film strained to the substrate. Indices are on the axes of each space group's standard setting. Each crystal was relaxed beforehand in r²SCAN+rVV10 in VASP. The learned potential PET-MAD ranked its faces and endings, and with D3 chose the arrangement, and but for magnetic metals and some other magnets set the film's thinning and inner displacements and each slab's far face, which DFT holds as they are. r²SCAN+rVV10 in our DFT code (PAW, 480 eV, dipole correction) relaxed up to 6 Å on each side of the interface, and the same atoms of each slab alone, for up to three pairs of endings. The values are those of the pair with the highest work of separation less the cost of its two cuts, which is the potential's less what the bare slabs gain in DFT. Band edges are those of the unstrained bulk crystals in HSE06, plus any spin–orbit shift from r²SCAN in VASP, lined up by the atoms' potentials in each slab's middle, and followed to the interface along any field there.", "check_against_measurements": {"summary": "The barriers were compared with published measurements on 249 pairs, whatever face was measured and with a pair's two barriers related by its measured gap, and were 0.45 eV off for electrons and 0.53 for holes (root mean square), with the largest misses on wide gaps. Their differences between two substrates under one metal beat predicting none, though for electrons only narrowly without the gaps of over 5 eV, but those between two metals on one substrate didn't: they were 0.44 eV off against 0.38, though 70% of those measured at 0.2 eV or more had the right sign. The works were compared with those of 62 pairs, mostly from liquid drops on ceramics or glass and then raised by 28% (the median by which the solid metals' calculated surface energies exceed their liquids' measured surface tensions), and were 0.76 J/m² too high on average, most of all on nitrides, SiC and diamond, and their differences were worse than predicting none (1.04 against 0.54 J/m²). The dipole is unchecked. Where two metals' barriers were calculated to differ by 0.65 eV or more, the measured difference was typically a third of that, so a ranking of metals is the calculation's, and may not hold in real contacts. The 25 electron barriers that were calculated at 0.6 eV or less, with 1.5 eV or more for holes, were 0.5 eV too low on average. About a fifth of the library was added after this comparison: most of its magnets, ordered alloys and semimetals, every crystal of over 24 atoms, and those with Pr, Nd or a noble gas. Eleven electron barriers with those metals, seven of them Cr's, were then 0.77 eV off, or 0.43 without Cr on BN, which was 2.2 eV too low. Three more were stopped unfinished.", "properties": {"electron barrier": {"bar": "missed, with an error in a change of substrate of 0.63 eV, against a bar of 0.40 and 1.31 for predicting no change", "least_change_taken_as_resolved": "0.65 eV"}, "hole barrier": {"bar": "missed, with an error in a change of substrate of 0.80 eV, against a bar of 0.40 and 1.71 for predicting no change", "least_change_taken_as_resolved": "0.8 eV"}}, "failed": {"a barrier's change between two metals on one substrate": "an error of 0.44 eV, against a bar of 0.40 and 0.38 for predicting no change", "work of separation": "an error in a change of 1.04 J/m², against a bar of 0.45 and 0.54 for predicting no change"}}, "known_limit": "Against measurements of liquid metals on crystals with a gap, this method's works of separation did worse than predicting no change. They are those of ideal, clean faces, and can be many times the measured ones, above all on diamond, SiC and nitrides. Our DFT code often warns that a k-mesh, which is shifted off Γ, lacks the crystal's symmetry. For 107 bulk crystals with that warning, the HSE06 gaps were within 0.1 eV of VASP's. Its effect on the slabs is untested.", "warnings": ["Nothing tests how far the two crystals would react in time, or whether this interface could be grown. Other faces, endings or oxygen contents can give very different values."], "substrate": {"formula": "ZnGeP2", "space_group": "I-42d", "lattice_lengths_A": [5.432, 5.432, 10.681], "face": "(110)", "cells_in_the_ending": 1, "outer_planes_before_relaxing": "ZnGeP₂, ZnGeP₂ at 1.9 Å", "on_the_relaxed_bare_face": "each element's outermost atom lies at a depth of 0.0 Å for P, 0.7 Å for Zn and 0.8 Å for Ge", "hse06_gap_eV": 1.87, "r2scan_rvv10_gap_without_spin_orbit_coupling_eV": 1.39, "spin_orbit_coupling_included": true, "bare_ionisation_energy_eV": 5.69, "bare_electron_affinity_eV": 3.83}, "film": {"formula": "TiN", "space_group": "Fm-3m", "lattice_lengths_A": [4.233, 4.233, 4.233], "face": "(100)", "cells_in_the_ending": 1, "outer_planes_before_relaxing": "TiN, TiN at 2.1 Å", "on_the_relaxed_bare_face": "each element's outermost atom lies at a depth of 0.0 Å for N and 0.2 Å for Ti", "note": "The lattice lengths are the unstrained crystal's, and the bare levels the strained film's.", "bare_work_function_eV": 2.87}, "fit": "9 cells of TiN(100) on 2 of ZnGeP₂(110), with [01-3] along [1-11], in 82.1 Å² and 204 atoms; the film is strained by +3.7% and −1.9% in the plane and −0.1% along its normal", "values": {"electron_barrier_eV": 1.44, "hole_barrier_eV": 0.42, "work_of_separation_J_per_m2": 1.06, "shortest_distance_across_A": 2.62, "interface_dipole_eV": -2.4}, "standard_errors": {}, "definitions": {"electron_barrier_eV": "The substrate's conduction edge less the Fermi level.", "hole_barrier_eV": "The Fermi level less the substrate's valence edge.", "work_of_separation_J_per_m2": "The energy to part the interface into two relaxed slabs, with the film still strained.", "shortest_distance_across_A": "The shortest distance between an atom of the substrate and one of the film.", "interface_dipole_eV": "How far joining raises the film's levels against the substrate's, from where a common vacuum level puts them."}, "search": ["the learned potential PET-MAD, with D3's dispersion, relaxed 32 placings, and has a work of separation of 1.04 J/m² for this one", "ZnGeP₂ ends, before relaxing and in one cell of its face, in ZnGeP₂, ZnGeP₂ at 1.9 Å", "TiN ends, before relaxing and in one cell of its face, in TiN, TiN at 2.1 Å"], "other_endings": [], "bonding": "shortest distance across 2.62 Å (Ti–P, the film's atom first); contacts within 1.17 times their covalent radii and 0.7 Å of both atoms' shortest: Ti–P 7.3 per nm² at 2.62–3.05 Å, Ti–Ge 3.7 per nm² at 2.72–3.19 Å, Ti–Zn 1.2 per nm² at 3.29 Å", "structure": {"cell_A": [[6.579, 0.0, 0.0], [2.393, 12.474, 0.0], [0.0, 0.0, 48.0]], "symbols": "P Zn Ge P P Zn Ge P P Zn Ge P P Zn Ge P P Zn Ge P P Zn Ge P P Zn Ge P P Zn Ge P P Zn Ge P P Zn Ge P P Zn Ge P P Zn Ge P P Zn Ge P P Zn Ge P P Zn Ge P P Zn Ge P P Zn Ge P P Zn Ge P P Zn Ge P P Zn Ge P P Zn Ge P P Zn Ge P P Zn Ge P P Zn Ge P Ti N Ti N Ti N Ti N Ti N Ti N Ti N Ti N Ti N Ti N Ti N Ti N Ti N Ti N Ti N Ti N Ti N Ti N Ti N Ti N Ti N Ti N Ti N Ti N Ti N Ti N Ti N Ti N Ti N Ti N Ti N Ti N Ti N Ti N Ti N Ti N Ti N Ti N Ti N Ti N Ti N Ti N Ti N Ti N Ti N Ti N Ti N Ti N Ti N Ti N Ti N Ti N Ti N Ti N", "substrate_atoms": 96, "positions_from_the_learned_potential_A": [[3.18, 2.4, 6.67], [5.2, 3.27, 7.37], [3.02, 0.32, 7.39], [5.47, 5.59, 6.91], [2.27, 5.44, 8.9], [2.29, 3.08, 8.81], [6.55, 0.01, 8.9], [6.62, 2.34, 8.96], [5.54, 5.46, 10.83], [5.67, 12.47, 10.86], [5.53, 3.13, 10.85], [3.33, 2.36, 10.84], [6.63, 2.35, 12.75], [0.0, 0.0, 12.77], [2.24, 3.12, 12.77], [2.27, 5.44, 12.78], [3.32, 2.33, 14.67], [5.53, 3.12, 14.69], [3.29, 0.0, 14.69], [5.58, 5.47, 14.7], [2.29, 5.47, 16.59], [2.24, 3.12, 16.61], [0.0, 0.0, 16.61], [6.61, 2.33, 16.62], [5.56, 5.44, 18.51], [3.29, 0.0, 18.53], [5.53, 3.12, 18.53], [3.34, 2.35, 18.54], [6.63, 2.35, 20.43], [0.0, 0.0, 20.45], [2.24, 3.12, 20.45], [2.27, 5.44, 20.46], [3.32, 2.33, 22.35], [5.53, 3.12, 22.37], [3.29, 0.0, 22.37], [5.58, 5.47, 22.39], [2.26, 5.47, 24.29], [2.29, 3.12, 24.29], [0.01, 0.04, 24.28], [6.65, 2.37, 24.31], [5.51, 5.47, 26.26], [7.72, 6.23, 26.25], [5.64, 3.09, 26.3], [3.46, 2.35, 26.16], [6.9, 2.25, 28.13], [8.74, 12.47, 27.82], [2.62, 3.06, 28.2], [2.0, 5.36, 28.22], [7.67, 8.64, 6.67], [3.11, 9.51, 7.37], [7.51, 6.55, 7.39], [3.38, 11.82, 6.91], [6.75, 11.68, 8.9], [6.77, 9.32, 8.81], [4.45, 6.24, 8.9], [4.53, 8.58, 8.96], [3.45, 11.7, 10.83], [7.76, 6.23, 10.86], [3.44, 9.37, 10.85], [7.82, 8.59, 10.84], [4.53, 8.59, 12.75], [4.49, 6.24, 12.77], [6.73, 9.36, 12.77], [6.76, 11.68, 12.78], [7.8, 8.56, 14.67], [3.44, 9.36, 14.69], [1.2, 6.24, 14.69], [3.49, 11.71, 14.7], [6.78, 11.71, 16.59], [6.73, 9.36, 16.61], [4.49, 6.24, 16.61], [4.51, 8.56, 16.62], [3.47, 11.68, 18.51], [1.2, 6.24, 18.53], [3.44, 9.36, 18.53], [7.82, 8.59, 18.54], [4.53, 8.59, 20.43], [4.49, 6.24, 20.45], [6.73, 9.36, 20.45], [6.76, 11.68, 20.46], [7.8, 8.56, 22.35], [3.44, 9.36, 22.37], [1.2, 6.24, 22.37], [3.49, 11.71, 22.39], [6.79, 11.7, 24.26], [6.66, 9.35, 24.26], [4.46, 6.21, 24.3], [4.45, 8.54, 24.3], [3.52, 11.68, 26.13], [3.37, 0.01, 26.25], [3.26, 9.38, 26.14], [7.66, 8.57, 26.2], [4.21, 8.8, 28.12], [3.98, 6.47, 27.77], [6.55, 9.25, 28.17], [6.65, 11.6, 28.25], [7.04, 6.41, 41.16], [5.07, 5.72, 41.33], [5.07, 5.71, 39.16], [7.04, 6.41, 39.18], [7.03, 6.41, 37.08], [5.08, 5.71, 37.06], [5.08, 5.72, 34.96], [7.04, 6.41, 34.99], [7.05, 6.42, 32.89], [5.08, 5.71, 32.89], [5.07, 5.7, 30.93], [7.01, 6.42, 30.78], [8.3, 9.18, 41.16], [6.34, 8.49, 41.33], [6.34, 8.49, 39.16], [8.3, 9.18, 39.18], [8.3, 9.18, 37.08], [6.34, 8.49, 37.06], [6.34, 8.49, 34.95], [8.3, 9.19, 34.97], [8.3, 9.19, 32.85], [6.35, 8.49, 32.85], [6.38, 8.44, 30.78], [1.76, 9.15, 30.75], [4.38, 7.79, 41.16], [2.42, 7.1, 41.33], [2.42, 7.1, 39.16], [4.38, 7.79, 39.18], [4.38, 7.8, 37.08], [2.42, 7.1, 37.06], [2.41, 7.11, 34.95], [4.38, 7.8, 34.99], [4.38, 7.82, 32.89], [2.43, 7.1, 32.84], [2.44, 7.04, 30.81], [4.4, 7.73, 30.81], [2.98, 11.95, 41.16], [7.6, 11.26, 41.33], [7.6, 11.26, 39.16], [2.98, 11.95, 39.18], [2.98, 11.95, 37.08], [7.6, 11.26, 37.06], [7.6, 11.27, 34.93], [2.98, 11.95, 34.95], [2.96, 11.95, 32.81], [7.6, 11.27, 32.79], [7.58, 11.31, 30.68], [2.98, 11.94, 30.64], [5.64, 10.56, 41.16], [3.68, 9.87, 41.33], [3.68, 9.87, 39.16], [5.64, 10.56, 39.18], [5.64, 10.57, 37.08], [3.68, 9.87, 37.06], [3.68, 9.88, 34.94], [5.64, 10.57, 34.98], [5.64, 10.56, 32.85], [3.68, 9.87, 32.82], [3.69, 9.79, 30.72], [5.62, 10.53, 30.82], [1.85, 2.25, 41.16], [6.47, 1.56, 41.33], [6.47, 1.56, 39.16], [1.85, 2.25, 39.18], [1.85, 2.25, 37.08], [6.47, 1.56, 37.06], [6.46, 1.55, 34.94], [1.85, 2.24, 34.98], [1.83, 2.25, 32.87], [6.46, 1.56, 32.81], [6.45, 1.66, 30.71], [1.81, 2.25, 30.82], [4.51, 0.86, 41.16], [2.55, 0.17, 41.33], [2.55, 0.17, 39.16], [4.51, 0.86, 39.18], [4.51, 0.87, 37.08], [2.55, 0.17, 37.06], [2.54, 0.17, 34.93], [4.51, 0.86, 34.97], [4.51, 0.87, 32.84], [2.54, 0.16, 32.8], [2.56, 0.13, 30.77], [4.5, 0.93, 30.75], [3.11, 5.02, 41.16], [1.15, 4.33, 41.33], [1.15, 4.33, 39.16], [3.11, 5.02, 39.18], [3.11, 5.02, 37.08], [1.15, 4.33, 37.06], [1.15, 4.33, 34.96], [3.11, 5.02, 35.0], [3.09, 5.0, 32.91], [1.14, 4.33, 32.84], [1.14, 4.42, 30.75], [3.14, 5.01, 30.87], [5.77, 3.63, 41.16], [3.81, 2.94, 41.33], [3.81, 2.94, 39.16], [5.77, 3.63, 39.18], [5.77, 3.64, 37.08], [3.81, 2.94, 37.06], [3.81, 2.93, 34.95], [5.77, 3.63, 34.98], [5.77, 3.61, 32.88], [3.8, 2.94, 32.85], [3.76, 2.94, 30.78], [5.74, 3.7, 30.77]], "relaxed_positions_A": [[3.18, 2.4, 6.67], [5.2, 3.27, 7.37], [3.02, 0.32, 7.39], [5.47, 5.59, 6.91], [2.27, 5.44, 8.9], [2.29, 3.08, 8.81], [6.55, 0.01, 8.9], [6.62, 2.34, 8.96], [5.54, 5.46, 10.83], [5.67, 12.47, 10.86], [5.53, 3.13, 10.85], [3.33, 2.36, 10.84], [6.63, 2.35, 12.75], [0.0, 0.0, 12.77], [2.24, 3.12, 12.77], [2.27, 5.44, 12.78], [3.32, 2.33, 14.67], [5.53, 3.12, 14.69], [3.29, 0.0, 14.69], [5.58, 5.47, 14.7], [2.29, 5.47, 16.59], [2.24, 3.12, 16.61], [0.0, 0.0, 16.61], [6.61, 2.33, 16.62], [5.56, 5.44, 18.51], [3.29, 0.0, 18.53], [5.53, 3.12, 18.53], [3.34, 2.35, 18.54], [6.63, 2.35, 20.43], [0.0, 0.0, 20.45], [2.24, 3.12, 20.45], [2.27, 5.44, 20.46], [3.32, 2.33, 22.35], [5.53, 3.12, 22.37], [3.29, 0.0, 22.37], [5.58, 5.47, 22.39], [2.26, 5.48, 24.3], [2.3, 3.14, 24.29], [0.01, 0.06, 24.26], [6.65, 2.39, 24.33], [5.53, 5.48, 26.27], [7.74, 6.28, 26.25], [5.63, 3.11, 26.31], [3.44, 2.37, 26.19], [6.91, 2.27, 28.16], [8.7, 12.49, 27.81], [2.62, 3.14, 28.22], [2.03, 5.44, 28.27], [7.67, 8.64, 6.67], [3.11, 9.51, 7.37], [7.51, 6.55, 7.39], [3.38, 11.82, 6.91], [6.75, 11.68, 8.9], [6.77, 9.32, 8.81], [4.45, 6.24, 8.9], [4.53, 8.58, 8.96], [3.45, 11.7, 10.83], [7.76, 6.23, 10.86], [3.44, 9.37, 10.85], [7.82, 8.59, 10.84], [4.53, 8.59, 12.75], [4.49, 6.24, 12.77], [6.73, 9.36, 12.77], [6.76, 11.68, 12.78], [7.8, 8.56, 14.67], [3.44, 9.36, 14.69], [1.2, 6.24, 14.69], [3.49, 11.71, 14.7], [6.78, 11.71, 16.59], [6.73, 9.36, 16.61], [4.49, 6.24, 16.61], [4.51, 8.56, 16.62], [3.47, 11.68, 18.51], [1.2, 6.24, 18.53], [3.44, 9.36, 18.53], [7.82, 8.59, 18.54], [4.53, 8.59, 20.43], [4.49, 6.24, 20.45], [6.73, 9.36, 20.45], [6.76, 11.68, 20.46], [7.8, 8.56, 22.35], [3.44, 9.36, 22.37], [1.2, 6.24, 22.37], [3.49, 11.71, 22.39], [6.79, 11.72, 24.28], [6.65, 9.37, 24.25], [4.47, 6.23, 24.3], [4.45, 8.56, 24.32], [3.49, 11.7, 26.13], [3.35, 0.03, 26.25], [3.25, 9.41, 26.14], [7.65, 8.61, 26.21], [4.23, 8.83, 28.12], [4.01, 6.51, 27.76], [6.55, 9.27, 28.19], [6.6, 11.64, 28.31], [7.05, 6.37, 41.14], [5.09, 5.68, 41.32], [5.09, 5.68, 39.15], [7.05, 6.37, 39.17], [7.05, 6.37, 37.07], [5.09, 5.68, 37.04], [5.09, 5.67, 34.94], [7.05, 6.37, 34.98], [7.06, 6.4, 32.88], [5.09, 5.68, 32.86], [5.08, 5.66, 30.89], [7.02, 6.39, 30.79], [8.31, 9.14, 41.14], [6.35, 8.45, 41.32], [6.35, 8.45, 39.15], [8.31, 9.14, 39.17], [8.31, 9.15, 37.07], [6.35, 8.45, 37.04], [6.36, 8.46, 34.93], [8.31, 9.15, 34.96], [8.33, 9.14, 32.84], [6.36, 8.45, 32.83], [6.42, 8.42, 30.77], [1.78, 9.11, 30.75], [4.39, 7.76, 41.14], [2.43, 7.07, 41.32], [2.43, 7.06, 39.15], [4.39, 7.76, 39.17], [4.39, 7.76, 37.07], [2.43, 7.06, 37.04], [2.43, 7.07, 34.93], [4.39, 7.76, 34.98], [4.38, 7.78, 32.86], [2.44, 7.06, 32.81], [2.45, 6.97, 30.75], [4.41, 7.7, 30.8], [2.99, 11.91, 41.14], [7.61, 11.22, 41.32], [7.61, 11.22, 39.15], [2.99, 11.91, 39.17], [2.99, 11.92, 37.07], [7.61, 11.22, 37.04], [7.62, 11.24, 34.92], [2.99, 11.92, 34.95], [2.99, 11.91, 32.8], [7.62, 11.23, 32.78], [7.63, 11.3, 30.68], [3.01, 11.89, 30.64], [5.65, 10.53, 41.14], [3.69, 9.84, 41.32], [3.69, 9.84, 39.15], [5.65, 10.53, 39.17], [5.65, 10.53, 37.07], [3.69, 9.84, 37.04], [3.69, 9.83, 34.93], [5.66, 10.53, 34.96], [5.66, 10.51, 32.82], [3.7, 9.84, 32.8], [3.69, 9.72, 30.7], [5.64, 10.48, 30.82], [1.86, 2.21, 41.14], [6.48, 1.52, 41.32], [6.48, 1.52, 39.15], [1.86, 2.21, 39.17], [1.86, 2.22, 37.07], [6.48, 1.52, 37.04], [6.48, 1.54, 34.93], [1.86, 2.21, 34.97], [1.86, 2.19, 32.83], [6.48, 1.52, 32.81], [6.46, 1.68, 30.69], [1.84, 2.2, 30.81], [4.52, 0.83, 41.14], [2.56, 0.14, 41.32], [2.56, 0.14, 39.15], [4.52, 0.83, 39.17], [4.52, 0.83, 37.07], [2.56, 0.14, 37.04], [2.55, 0.13, 34.91], [4.52, 0.83, 34.96], [4.53, 0.84, 32.82], [2.56, 0.12, 32.77], [2.59, 0.03, 30.73], [4.53, 0.89, 30.77], [3.13, 4.98, 41.14], [1.17, 4.29, 41.32], [1.16, 4.29, 39.15], [3.13, 4.99, 39.17], [3.13, 4.99, 37.07], [1.17, 4.29, 37.04], [1.16, 4.3, 34.94], [3.12, 4.98, 34.99], [3.11, 4.96, 32.89], [1.15, 4.3, 32.82], [1.15, 4.4, 30.75], [3.15, 4.96, 30.87], [5.78, 3.6, 41.14], [3.82, 2.91, 41.32], [3.82, 2.91, 39.15], [5.78, 3.6, 39.17], [5.78, 3.6, 37.07], [3.82, 2.91, 37.04], [3.82, 2.89, 34.94], [5.78, 3.6, 34.98], [5.78, 3.57, 32.87], [3.81, 2.9, 32.83], [3.76, 2.9, 30.75], [5.75, 3.66, 30.78]], "largest_force_eV_per_A": 0.049}, "run_times": ["structure search with the learned potential PET-MAD and D3 (204 atoms): 416 s on 16 vCPUs (AMD EPYC).", "r²SCAN+rVV10 potentials and edges of a bulk crystal in our DFT code (8 atoms): 5 s on 16 vCPUs (AMD EPYC).", "HSE06 band edges of a bulk crystal in our DFT code (8 atoms): 21 s on 16 vCPUs (AMD EPYC).", "r²SCAN+rVV10 relaxation of a slab in our DFT code, 3 runs (96 to 204 atoms): 108 to 692 s each on 16 vCPUs (AMD EPYC).", "r²SCAN+rVV10 single point of a slab in our DFT code (204 atoms): 461 s on 60 vCPUs (Intel Xeon).", "r²SCAN+rVV10 single point of a slab in our DFT code, 2 runs (96 to 108 atoms): 130 to 284 s each on 16 vCPUs (AMD EPYC)."]}